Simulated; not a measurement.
{"formula": "Sc7Co2S2", "space_group": "Imm2", "property": "plasma frequency and Fermi velocity", "method": {"name": "r²SCAN", "program": "The DFT code and BoltzTraP2 26.3.1", "known_error": "In our tests on 28 metals, its plasma frequencies missed the measured ones by 13% in the median and were mostly too high, most of all in the magnets Fe and FeSn, at 1.7 and 2.6 times the measured."}, "notes": ["BoltzTraP2 interpolated the bands from 485 irreducible k-points. The sums over the Fermi surface are at 300 K, without spin–orbit coupling. The plasma frequency is Drude's, unscreened. All electrons are taken to have one mean free path λ, which isn't calculated. Correlations that make electrons heavier are left out."], "structure": {"cell": {"a": 3.524, "b": 13.634, "c": 8.438}, "sites": [["Sc", "2a", 0, 0, 0], ["Sc", "4d", 0, 0.1218, 0.4065], ["Sc", "4d", 0, 0.3153, 0.6209], ["Sc", "4d", 0, 0.3641, 0.2525], ["Co", "4d", 0, 0.237, 0.9264], ["S", "2a", 0, 0, 0.6544], ["S", "2b", 0, 0.5, 0.7491]], "relaxed_in": "r²SCAN", "starting_structure": "a guess, made by putting other elements into another crystal's structure, and relaxing or resizing it with learned potentials"}, "values": {"plasma_frequency_eV": 1.43, "rms_fermi_velocity_1e5_m_per_s": 1.59, "resistivity_times_mean_free_path_1e-16_ohm_m2": 42.1, "lowest_plasma_frequency_eV": 0.92, "highest_plasma_frequency_eV": 2.07, "resistivity_times_mean_free_path_along_best_axis_1e-16_ohm_m2": 21.9, "resistivity_times_mean_free_path_along_worst_axis_1e-16_ohm_m2": 86.0}, "ground_state": {"method": "r²SCAN", "program": "dft", "energy_above_hull_meV_per_atom": 15, "magnetic_order": "none"}, "notes_on_the_results": {"notes": ["The plasma frequency is 2.07 eV along a, 1.00 along c and 0.92 along b, with a root mean square of 1.43. On their own k-mesh, these sums have 0.57 states per eV and atom at the Fermi level.", "The resistivity times λ is 21.9 × 10⁻¹⁶ Ω m² along a, 72.0 along c and 86.0 along b, with a harmonic mean of 42.1."]}, "run_times": {"this_property": ["r²SCAN single point with band energies, 5 runs (11 atoms, 225 k-points): from 9 s (bands at 78 k-points) to 40 s (bands at 485 k-points) on 16 vCPUs (AMD EPYC), summing to 2.3 min.", "BoltzTraP2, band interpolation and Boltzmann transport, 3 runs (11 atoms, 9 bands): from 3 s (78 irreducible k-points) to 4 s (485 irreducible k-points) on 4 vCPUs (AMD EPYC), summing to 10 s.", "Together these used 37 vCPU-minutes."]}}